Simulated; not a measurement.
{"material": "P4/nmm LaSF(001) on R-3m CaUO₄(01-12)", "family": "junctions of semiconductors and insulators", "design": {"substrate": "CaUO4", "film": "LaSF", "fit": 1}, "method": "One abrupt interface between two stoichiometric slabs in vacuum, at 0 K, with the film strained to the substrate. Indices are on the axes of each space group's standard setting. Each crystal was relaxed beforehand in r²SCAN+rVV10 in VASP. The learned potential PET-MAD ranked its faces and endings, and with D3 chose the arrangement, and but for magnetic metals and some other magnets set the film's thinning and inner displacements and each slab's far face, which DFT holds as they are. r²SCAN+rVV10 in our DFT code (PAW, 480 eV, dipole correction) relaxed up to 6 Å on each side of the interface, and the same atoms of each slab alone, for up to three pairs of endings. The values are those of the pair with the highest work of separation less the cost of its two cuts, which is the potential's less what the bare slabs gain in DFT. Band edges are those of the unstrained bulk crystals in HSE06, plus any spin–orbit shift from r²SCAN in VASP, lined up by the atoms' potentials in each slab's middle, and followed to the interface along any field there.", "check_against_measurements": {"summary": "The valence offsets were compared with published measurements on 103 pairs, whatever face was measured, and the conduction offsets on 40, many of them derived from measured gaps. They were 0.91 and 0.93 eV off (root mean square). Half of the valence offsets were within 0.38 eV, but 19 missed by over 1 eV, and the worst by 3.9 eV. Sorted afterwards, those with a face that is said to be made neutral by a partly filled plane, or with a warning of a field, did no better than predicting no change, and those with a gap of over 6 eV were about 1.2 eV off. The work and the dipole are unchecked. About a fifth of the library was added after this comparison: most of its magnets, ordered alloys and semimetals, every crystal of over 24 atoms, and those with Pr, Nd or a noble gas.", "properties": {"valence offset": {"bar": "missed, with a mean error in a change of 0.92 eV, against a bar of 0.35 and 1.76 for predicting no change", "least_change_taken_as_resolved": "0.95 eV"}, "conduction offset": {"bar": "missed, with a mean error in a change of 0.70 eV, against a bar of 0.35 and 1.42 for predicting no change", "least_change_taken_as_resolved": "0.95 eV"}}}, "warnings": ["Nothing tests how far the two crystals would react in time, or whether this interface could be grown. Other faces, endings or oxygen contents can give very different values."], "substrate": {"formula": "CaUO4", "space_group": "R-3m", "lattice_lengths_A": [3.857, 3.857, 17.635], "face": "(01-12)", "cells_in_the_ending": 1, "outer_planes_before_relaxing": "O₂, CaU at 0.9 Å, O₂ at 1.6 Å", "on_the_relaxed_bare_face": "each element's outermost atom lies at a depth of 0.0 Å for O, 0.9 Å for Ca and 0.9 Å for U", "hse06_gap_eV": 3.59, "r2scan_rvv10_gap_without_spin_orbit_coupling_eV": 2.54, "spin_orbit_coupling_included": true, "bare_ionisation_energy_eV": 7.54, "bare_electron_affinity_eV": 3.96}, "film": {"formula": "LaSF", "space_group": "P4/nmm", "lattice_lengths_A": [4.039, 4.039, 6.932], "face": "(001)", "cells_in_the_ending": 1, "outer_planes_before_relaxing": "S, La at 0.8 Å, F₂ at 2.4 Å", "on_the_relaxed_bare_face": "each element's outermost atom lies at a depth of 0.0 Å for S, 0.9 Å for La and 2.5 Å for F", "note": "The lattice lengths are the unstrained crystal's, and the bare levels the strained film's.", "hse06_gap_eV": 2.35, "r2scan_rvv10_gap_without_spin_orbit_coupling_eV": 1.82, "spin_orbit_coupling_included": true, "bare_ionisation_energy_eV": 6.99, "bare_electron_affinity_eV": 4.63}, "fit": "3 cells of LaSF(001) on 2 of CaUO₄(01-12), with [100] along [2-1-10], in 48.5 Å² and 126 atoms; the film is strained by +3.8% and −4.5% in the plane and +0.5% along its normal", "values": {"valence_offset_eV": 1.43, "conduction_offset_eV": 0.19, "work_of_separation_J_per_m2": 0.65, "shortest_distance_across_A": 2.33, "interface_dipole_eV": 0.87, "alignment": "staggered (type II), with the lower conduction edge in CaUO₄ and the higher valence edge in LaSF"}, "standard_errors": {}, "definitions": {"valence_offset_eV": "The film's valence edge less the substrate's.", "conduction_offset_eV": "The film's conduction edge less the substrate's.", "work_of_separation_J_per_m2": "The energy to part the interface into two relaxed slabs, with the film still strained.", "shortest_distance_across_A": "The shortest distance between an atom of the substrate and one of the film.", "interface_dipole_eV": "How far joining raises the film's levels against the substrate's, from where a common vacuum level puts them."}, "search": ["the learned potential PET-MAD, with D3's dispersion, relaxed 32 placings, and has a work of separation of 0.80 J/m² for this one", "CaUO₄ ends, before relaxing and in one cell of its face, in O₂, CaU at 0.9 Å, O₂ at 1.6 Å", "LaSF ends, before relaxing and in one cell of its face, in S, La at 0.8 Å, F₂ at 2.4 Å"], "other_endings": [], "bonding": "shortest distance across 2.33 Å (La–O, the film's atom first); contacts within 1.17 times their covalent radii and 0.7 Å of both atoms' shortest: La–O 4.1 per nm² at 2.33–2.61 Å, S–U 2.1 per nm² at 2.97 Å, S–Ca 4.1 per nm² at 3.07–3.20 Å", "structure": {"cell_A": [[3.857, 0.0, 0.0], [0.0, 12.572, 0.0], [0.0, 0.0, 51.84]], "symbols": "O O Ca U O O O O Ca U O O O O Ca U O O O O Ca U O O O O Ca U O O O O Ca U O O O O Ca U O O O O Ca U O O O O Ca U O O O O Ca U O O O O Ca U O O O O Ca U O O S La F F La S S La F F La S S La F F La S S La F F La S S La F F La S S La F F La S S La F F La S S La F F La S S La F F La S", "substrate_atoms": 72, "positions_from_the_learned_potential_A": [[1.94, 2.62, 6.76], [3.85, 5.2, 6.87], [1.93, 0.32, 7.64], [3.85, 3.44, 7.65], [0.0, 1.59, 8.33], [1.92, 4.39, 8.51], [3.85, 3.75, 9.93], [1.93, 0.23, 10.05], [3.86, 1.53, 10.77], [1.92, 4.67, 10.75], [1.93, 2.83, 11.47], [3.86, 5.58, 11.61], [1.93, 5.0, 13.02], [0.0, 1.44, 13.18], [1.93, 2.74, 13.87], [0.0, 5.88, 13.87], [0.0, 4.04, 14.57], [1.93, 0.47, 14.73], [0.0, 6.18, 16.14], [1.93, 2.62, 16.3], [0.0, 3.92, 17.0], [1.93, 0.78, 17.0], [1.93, 5.22, 17.7], [3.86, 1.66, 17.86], [1.93, 1.06, 19.31], [3.78, 3.81, 19.46], [1.92, 5.12, 20.16], [3.8, 1.98, 20.15], [3.84, 0.17, 20.96], [1.79, 2.79, 21.05], [3.7, 2.38, 22.64], [2.18, 4.89, 22.55], [3.7, 0.11, 23.33], [1.89, 3.16, 23.4], [1.68, 1.31, 24.1], [0.61, 4.38, 24.51], [1.94, 8.9, 6.76], [3.85, 11.49, 6.87], [1.93, 6.61, 7.64], [3.85, 9.72, 7.65], [0.0, 7.88, 8.33], [1.92, 10.68, 8.51], [3.85, 10.04, 9.93], [1.93, 6.51, 10.05], [3.86, 7.82, 10.77], [1.92, 10.96, 10.75], [1.93, 9.12, 11.47], [3.86, 11.86, 11.61], [1.93, 11.28, 13.02], [0.0, 7.72, 13.18], [1.93, 9.02, 13.87], [0.0, 12.16, 13.87], [0.0, 10.32, 14.57], [1.93, 6.76, 14.73], [0.0, 12.47, 16.14], [1.93, 8.91, 16.3], [0.0, 10.21, 17.0], [1.93, 7.06, 17.0], [1.93, 11.5, 17.7], [3.86, 7.94, 17.86], [1.94, 7.33, 19.26], [0.02, 10.14, 19.37], [1.92, 11.42, 20.12], [0.02, 8.29, 20.06], [0.04, 6.48, 20.88], [1.96, 9.2, 20.86], [0.04, 8.88, 22.27], [1.91, 11.27, 22.71], [0.09, 6.27, 23.25], [2.0, 9.36, 23.15], [2.01, 7.48, 23.41], [0.59, 9.53, 24.65], [0.9, 9.23, 45.08], [2.82, 7.13, 44.19], [2.83, 9.23, 42.52], [0.9, 7.14, 42.59], [0.9, 9.23, 40.93], [2.83, 7.14, 40.11], [0.9, 9.24, 38.0], [2.82, 7.14, 37.18], [2.82, 9.24, 35.55], [0.9, 7.14, 35.6], [0.9, 9.24, 33.97], [2.83, 7.14, 33.15], [0.9, 9.24, 31.04], [2.83, 7.13, 30.15], [2.82, 9.29, 28.5], [0.9, 7.14, 28.65], [0.85, 9.26, 26.87], [2.85, 7.05, 26.17], [0.9, 5.04, 45.08], [2.82, 2.94, 44.19], [2.83, 5.04, 42.52], [0.9, 2.95, 42.59], [0.9, 5.04, 40.93], [2.83, 2.95, 40.11], [0.9, 5.05, 38.0], [2.82, 2.95, 37.18], [2.82, 5.05, 35.55], [0.9, 2.95, 35.6], [0.9, 5.04, 33.97], [2.83, 2.95, 33.15], [0.9, 5.05, 31.04], [2.82, 2.96, 30.2], [2.82, 5.01, 28.59], [0.89, 2.93, 28.67], [0.87, 4.98, 26.89], [2.79, 2.89, 26.26], [0.9, 0.85, 45.08], [2.82, 11.32, 44.19], [2.83, 0.85, 42.52], [0.9, 11.33, 42.59], [0.9, 0.85, 40.93], [2.83, 11.33, 40.11], [0.9, 0.86, 38.0], [2.82, 11.33, 37.18], [2.82, 0.85, 35.55], [0.9, 11.33, 35.6], [0.9, 0.85, 33.97], [2.83, 11.33, 33.15], [0.9, 0.86, 31.04], [2.83, 11.32, 30.2], [2.84, 0.83, 28.64], [0.91, 11.35, 28.61], [0.93, 0.86, 27.03], [2.84, 11.54, 26.04]], "relaxed_positions_A": [[1.94, 2.62, 6.76], [3.85, 5.2, 6.87], [1.93, 0.32, 7.64], [3.85, 3.44, 7.65], [0.0, 1.59, 8.33], [1.92, 4.39, 8.51], [3.85, 3.75, 9.93], [1.93, 0.23, 10.05], [3.86, 1.53, 10.77], [1.92, 4.67, 10.75], [1.93, 2.83, 11.47], [3.86, 5.58, 11.61], [1.93, 5.0, 13.02], [0.0, 1.44, 13.18], [1.93, 2.74, 13.87], [0.0, 5.88, 13.87], [0.0, 4.04, 14.57], [1.93, 0.47, 14.73], [0.0, 6.18, 16.14], [1.93, 2.62, 16.3], [0.0, 3.92, 17.0], [1.93, 0.78, 17.0], [1.93, 5.22, 17.7], [3.86, 1.66, 17.86], [1.92, 1.07, 19.29], [3.81, 3.8, 19.46], [1.93, 5.13, 20.17], [3.81, 1.97, 20.16], [3.84, 0.16, 20.93], [1.83, 2.78, 21.03], [3.73, 2.36, 22.59], [2.19, 4.88, 22.54], [3.72, 0.08, 23.33], [1.91, 3.14, 23.4], [1.72, 1.28, 24.03], [0.57, 4.3, 24.45], [1.94, 8.9, 6.76], [3.85, 11.49, 6.87], [1.93, 6.61, 7.64], [3.85, 9.72, 7.65], [0.0, 7.88, 8.33], [1.92, 10.68, 8.51], [3.85, 10.04, 9.93], [1.93, 6.51, 10.05], [3.86, 7.82, 10.77], [1.92, 10.96, 10.75], [1.93, 9.12, 11.47], [3.86, 11.86, 11.61], [1.93, 11.28, 13.02], [0.0, 7.72, 13.18], [1.93, 9.02, 13.87], [0.0, 12.16, 13.87], [0.0, 10.32, 14.57], [1.93, 6.76, 14.73], [0.0, 12.47, 16.14], [1.93, 8.91, 16.3], [0.0, 10.21, 17.0], [1.93, 7.06, 17.0], [1.93, 11.5, 17.7], [3.86, 7.94, 17.86], [1.94, 7.34, 19.25], [0.03, 10.14, 19.36], [1.93, 11.41, 20.13], [0.03, 8.29, 20.07], [0.04, 6.48, 20.87], [1.98, 9.19, 20.86], [0.06, 8.85, 22.25], [1.91, 11.24, 22.7], [0.11, 6.25, 23.26], [2.03, 9.34, 23.18], [2.02, 7.46, 23.35], [0.55, 9.48, 24.61], [0.84, 9.21, 45.09], [2.77, 7.11, 44.2], [2.78, 9.21, 42.54], [0.84, 7.11, 42.6], [0.85, 9.21, 40.95], [2.77, 7.12, 40.13], [0.84, 9.21, 38.02], [2.77, 7.12, 37.19], [2.77, 9.21, 35.56], [0.84, 7.12, 35.61], [0.84, 9.21, 33.98], [2.77, 7.12, 33.16], [0.84, 9.21, 31.05], [2.77, 7.11, 30.19], [2.75, 9.26, 28.49], [0.85, 7.12, 28.65], [0.79, 9.24, 26.92], [2.8, 7.03, 26.13], [0.84, 5.02, 45.09], [2.77, 2.92, 44.2], [2.78, 5.02, 42.54], [0.84, 2.92, 42.6], [0.85, 5.02, 40.95], [2.77, 2.93, 40.13], [0.84, 5.02, 38.02], [2.77, 2.93, 37.19], [2.77, 5.02, 35.56], [0.84, 2.93, 35.61], [0.84, 5.02, 33.98], [2.77, 2.93, 33.16], [0.84, 5.02, 31.05], [2.76, 2.94, 30.24], [2.76, 4.99, 28.59], [0.82, 2.91, 28.67], [0.81, 4.97, 26.96], [2.72, 2.87, 26.25], [0.84, 0.83, 45.09], [2.77, 11.3, 44.2], [2.78, 0.82, 42.54], [0.84, 11.3, 42.6], [0.85, 0.83, 40.95], [2.77, 11.31, 40.13], [0.84, 0.83, 38.02], [2.77, 11.31, 37.19], [2.77, 0.83, 35.56], [0.84, 11.31, 35.61], [0.84, 0.83, 33.98], [2.77, 11.31, 33.16], [0.84, 0.83, 31.05], [2.77, 11.3, 30.24], [2.78, 0.81, 28.64], [0.85, 11.31, 28.61], [0.87, 0.83, 27.1], [2.79, 11.5, 26.02]], "largest_force_eV_per_A": 0.068}, "run_times": ["structure search with the learned potential PET-MAD and D3 (126 atoms): 351 s on 16 vCPUs (AMD EPYC).", "r²SCAN+rVV10 potentials and edges of a bulk crystal in our DFT code (6 atoms): 7 s on 16 vCPUs (AMD EPYC).", "HSE06 band edges of a bulk crystal in our DFT code (6 atoms): 53 s on 16 vCPUs (AMD EPYC).", "r²SCAN+rVV10 potentials and edges of a bulk crystal in our DFT code (6 atoms): 9 s on 16 vCPUs (Intel Xeon).", "HSE06 band edges of a bulk crystal in our DFT code (6 atoms): 19 s on 16 vCPUs (Intel Xeon).", "r²SCAN+rVV10 relaxation of a slab in our DFT code, 2 runs (72 to 126 atoms): 677 to 4,152 s each on 16 vCPUs (Intel Xeon).", "r²SCAN+rVV10 single point of a slab in our DFT code, 2 runs (72 to 126 atoms): 183 to 1,780 s each on 16 vCPUs (Intel Xeon).", "r²SCAN+rVV10 relaxation of a slab in our DFT code (54 atoms): 58 s on 16 vCPUs (Intel Xeon).", "r²SCAN+rVV10 single point of a slab in our DFT code (54 atoms): 42 s on 16 vCPUs (Intel Xeon)."]}